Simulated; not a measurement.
{"series": "Ordered monolayers: R = 1H,1H,2H,2H-perfluorodecyl; bare TiN(100); 3.20 molecules per nm²", "what_changes": "the head", "about": "These values are gathered from the members' own records, and the series may have further members that aren't given here. A pair of members is compared in the methods that have both. The methods disagree on it if two put it in opposite orders, each by more than any stated margin, and it's otherwise too close to tell if one is within that margin. Signs are counted likewise. A percentage is null where the mean size is within the margin. Agreement between methods doesn't show that they're right.", "quantities": [{"quantity": "the energy of the equation, per molecule, in eV", "methods_and_checks": ["Plane-wave PAW DFT in VASP 6.6.1, at 0 K with no vibrations. rev-vdW-DF2 relaxed the structures, and r²SCAN+rVV10, optB88-vdW and BEEF-vdW are single points on those. These calculations missed our marks against measured monolayers, as their changes of work function are off by 69 to 87%, mostly too negative, and their energies are unchecked. A second, harder search of 55 random layers found a packing over 0.1 eV lower for 3 of them, by up to 0.3 eV (16%). It moved their changes of work function, which depend strongly on the packing, by about 0.14 eV (12%) on average, and by up to 1.6 eV."], "members": [{"member": "R–COOH → RCOO* + ½ H₂", "rev-vdW-DF2": -2.86, "r²SCAN+rVV10": -3.28, "optB88-vdW": -3.47, "BEEF-vdW": -2.9}, {"member": "R–C≡CH → RCC* + ½ H₂", "rev-vdW-DF2": -0.94, "r²SCAN+rVV10": -1.29, "optB88-vdW": -1.52, "BEEF-vdW": -1.12}, {"member": "R–NH₂ → RNH₂*", "rev-vdW-DF2": -1.6, "r²SCAN+rVV10": -1.84, "optB88-vdW": -2.09, "BEEF-vdW": -1.51}, {"member": "R–OH → RO* + ½ H₂", "rev-vdW-DF2": -1.93, "r²SCAN+rVV10": -2.32, "optB88-vdW": -2.52, "BEEF-vdW": -1.93}, {"member": "R–PO(OH)₂ → RPO₃* + H₂", "rev-vdW-DF2": -3.74, "r²SCAN+rVV10": -4.27, "optB88-vdW": -4.44, "BEEF-vdW": -3.69}, {"member": "R–PO(OH)₂ → RPO₃H* + ½ H₂", "rev-vdW-DF2": -3.67, "r²SCAN+rVV10": -4.14, "optB88-vdW": -4.35, "BEEF-vdW": -3.55}, {"member": "R–SH → RS* + ½ H₂", "rev-vdW-DF2": -1.9, "r²SCAN+rVV10": -2.22, "optB88-vdW": -2.47, "BEEF-vdW": -1.83}, {"member": "R–SO₃H → RSO₃* + ½ H₂", "rev-vdW-DF2": -3.32, "r²SCAN+rVV10": -3.83, "optB88-vdW": -4.02, "BEEF-vdW": -3.29}], "agreement": {"margin": 0.1, "all methods": {"on_each_member's_sign": {"agree": 8, "disagree": 0}, "on_each_pair's_order": {"agree": 26, "disagree": 0, "too_close_to_tell": 2}}, "r²SCAN+rVV10 against rev-vdW-DF2": {"on_each_member's_sign": {"agree": 8, "disagree": 0}, "on_each_pair's_order": {"agree": 26, "disagree": 0, "too_close_to_tell": 2}, "mean_difference": -0.404, "mean_absolute_difference_as_percent_of_the_mean_size": 16.2, "mean_absolute_difference_in_changes_between_members_as_percent_of_their_mean_size": 9.6}, "optB88-vdW against rev-vdW-DF2": {"on_each_member's_sign": {"agree": 8, "disagree": 0}, "on_each_pair's_order": {"agree": 26, "disagree": 0, "too_close_to_tell": 2}, "mean_difference": -0.615, "mean_absolute_difference_as_percent_of_the_mean_size": 24.6, "mean_absolute_difference_in_changes_between_members_as_percent_of_their_mean_size": 6.9}, "BEEF-vdW against rev-vdW-DF2": {"on_each_member's_sign": {"agree": 8, "disagree": 0}, "on_each_pair's_order": {"agree": 26, "disagree": 0, "too_close_to_tell": 2}, "mean_difference": 0.0175, "mean_absolute_difference_as_percent_of_the_mean_size": 2.9, "mean_absolute_difference_in_changes_between_members_as_percent_of_their_mean_size": 8.5}}}, {"quantity": "the change of work function, in eV"}]}